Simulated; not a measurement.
{"formula": "Sr3Ir2H12", "space_group": "P-3m1", "property": "Bader charges", "method": {"name": "r²SCAN, with Bader's analysis of the density", "program": "our DFT code", "known_error": "In our tests on over 100 crystals, our DFT code's and VASP's mean charges of an element differed by 0.01 e in the median, and by about 0.3 e at most, in perchlorates, where our DFT code's match a calculation with all the electrons."}, "notes": ["Sites are numbered by element in the order of the structure's list, and are given only where an element's atoms differ by 0.05 e or more.", "A Bader charge is not an oxidation state: in a salt it's usually smaller, and in an alloy it also counts how the atoms share the space.", "Our own script averages the atoms' charges, and gives any maximum of the density on a bond between two like atoms of a non-metal or metalloid to those atoms.", "The values leave out spin–orbit coupling.", "The remaining notes are on the crystal's structure and ground state.", "The gap in r²SCAN is typically 20 to 30% too narrow, by our tests.", "With spin–orbit coupling a gap in r²SCAN is usually too narrow, so it needn't be nearer the real one than the gap without."], "structure": {"cell": {"a": 5.191, "c": 8.509}, "sites": [["Sr", "1a", 0, 0, 0], ["Sr", "2d", "1/3", "2/3", 0.3609], ["Ir", "2d", "1/3", "2/3", 0.7528], ["H", "6i", 0.1798, 0.8202, 0.641], ["H", "6i", 0.4809, 0.5191, 0.87]], "relaxed_in": "r²SCAN", "starting_structure": "a guess, made by putting other elements into another crystal's structure, and relaxing or resizing it with learned potentials"}, "values": {"mean_charges_e": {"Sr": 1.57, "Ir": -0.02, "H": -0.39}, "charges_of_unlike_sites_e": {"Sr1": 1.65, "Sr2": 1.53}, "mean_basin_volumes_Å3": {"Sr": 18.6, "Ir": 20.3, "H": 8.5}}, "ground_state": {"method": "r²SCAN", "program": "our DFT code", "energy_above_hull_meV_per_atom": 0, "magnetic_order": "none"}, "run_times": {"this_property": ["Our DFT code, r²SCAN single point with Bader charges (17 atoms, 243 k-points): 21 s on 4 vCPUs (Intel Xeon)."]}}